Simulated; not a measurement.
{"series": "Nb clusters on bare RuO₂(110)", "what_changes": "the number of atoms", "about": "These values are gathered from the members' own records, and the series may have further members that aren't given here. A pair of members is compared in the methods that have both. The methods disagree on it if two put it in opposite orders, each by more than any stated margin, and it's otherwise too close to tell if one is within that margin. Signs are counted likewise. A percentage is null where the mean size is within the margin. Agreement between methods doesn't show that they're right.", "quantities": [{"quantity": "energy per atom over the bulk metal, in eV", "methods_and_checks": ["Slab DFT in our DFT code, on the lowest flat and heaped clusters that a search with learned potentials and DFT found. Each semilocal method relaxed those, and any hybrid's or VASP's values are single points. A positive binding is a gain. One that breaks or much stretches a bond of the slab counts as reacted, and is used only where no other was found, or where most clusters react. A cluster is heaped if an atom sits on top of others, or stands over 1.2 Å above one and clearly further from the slab, so an upright one counts. Any other is called flat, and can be tilted, puckered or even three-dimensional. Either may be a saddle. This method missed our own marks against measurements. In r²SCAN+rVV10, dimers' binding on metals had a median error of 47% (0.09 eV; always guessing the measured median gives 34%), too strong in 6 of 14, with the right sign in 10 of 11 changes over 0.1 eV. Lone atoms' binding, nearly all on metals, had a median error of 26% (0.53 eV; always guessing the measured median gives 15%), too strong in 21 of 26, with the right sign in 48 of 62 changes over 0.1 eV. Whether the flat cluster of six is the lower gave the observed wetting in 50 of 59 pairs, and wrongly said 'wets' in 9 and 'does not wet' in 0, while guessing that metals alone are wetted gets 50. No nitride, silica or passivated face was among these. The search can miss a form's lowest cluster, and the slab, its mesh or a sheet's cell can be too small. A search of twice the effort from another seed, on 25 random pairs whose surface mostly stays intact, ended over 0.1 eV lower for 8 of 129 structures and as much higher for 1 (by at most 1.2 eV, or 11% of that one's binding against free atoms). It found 6 forms that the first hadn't, and missed 3. With a denser mesh (and a metal one layer thicker) or a wider sheet, the binding per atom of 12 clusters of four against free atoms moved by at most 0.09 eV (2%). Heaped less flat moved by at most 0.11 eV (10% of its mean size), but for one case whose new search missed the lowest heap, by 2.0 eV."], "members": [{"member": "2 atoms", "note": "The surface reacts, and a lower structure may well have been missed.", "PBEsol": -2.64, "r²SCAN+rVV10": -3.05, "RPBE": -2.65}, {"member": "3 atoms", "note": "The surface reacts, and a lower structure may well have been missed.", "PBEsol": -2.34, "r²SCAN+rVV10": -2.63, "RPBE": -2.7}], "agreement": {"margin": 0.04, "all methods": {"on_each_member's_sign": {"agree": 2, "disagree": 0}, "on_each_pair's_order": {"agree": 0, "disagree": 1}}, "r²SCAN+rVV10 against PBEsol": {"on_each_member's_sign": {"agree": 2, "disagree": 0}, "on_each_pair's_order": {"agree": 1, "disagree": 0}, "mean_difference": -0.35, "mean_absolute_difference_as_percent_of_the_mean_size": 14.1, "mean_absolute_difference_in_changes_between_members_as_percent_of_their_mean_size": 40.0}, "RPBE against PBEsol": {"on_each_member's_sign": {"agree": 2, "disagree": 0}, "on_each_pair's_order": {"agree": 0, "disagree": 1}, "mean_difference": -0.185, "mean_absolute_difference_as_percent_of_the_mean_size": 7.4, "mean_absolute_difference_in_changes_between_members_as_percent_of_their_mean_size": 116.7}}}]}